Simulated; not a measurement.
{"series": "Pairs of Na on a site of Zn with a defect on a site of Zn in wurtzite ZnO, at the charge -2", "what_changes": "the partner", "about": "These values are gathered from the members' own records, and the series may have further members that aren't given here. A pair of members is compared in the methods that have both. The methods disagree on it if two put it in opposite orders, each by more than any stated margin, and it's otherwise too close to tell if one is within that margin. Signs are counted likewise. A percentage is null where the mean size is within the margin. Agreement between methods doesn't show that they're right.", "quantities": [{"quantity": "the relaxation volume with the Fermi level tied to the valence band's edge, in Å³", "methods_and_checks": ["Plane-wave PAW DFT, from supercells' stresses, with each method on its own lattice. Against measurements, and as a share of their mean size, HSE06 missed the volumes of 12 dopants in Si, Ge, GaAs and diamond by 20% on average, the pressure shifts of 16 levels in Si, Ge, GaAs and InP by 19%, and the traceless dipoles of 6 defects in Si and diamond by 26%, with every clear sign right. Most of those levels' shifts are largely the band's own. No other host was checked, and so no oxide or nitride."], "members": [{"member": "Ag on a site of Zn", "note": "In the search this pair lay above its separated parts at every Fermi level, so it isn't bound, and would last only while they can't move.", "HSE06": 12.7, "DD-r²SCAN": 11.5, "r²SCAN": 10.6}, {"member": "Li on a site of Zn", "note": "In the search this pair lay above its separated parts at every Fermi level, so it isn't bound, and would last only while they can't move.", "HSE06": 2.3, "DD-r²SCAN": 1.7, "r²SCAN": 0.8, "HSEsol": 1.9}, {"member": "Na on a site of Zn", "note": "In the search this pair lay above its separated parts at every Fermi level, so it isn't bound, and would last only while they can't move.", "HSE06": 10.6, "DD-r²SCAN": 9.6, "r²SCAN": 9.0, "HSEsol": 9.9}], "agreement": {"margin": 0.7, "all methods": {"on_each_member's_sign": {"agree": 3, "disagree": 0}, "on_each_pair's_order": {"agree": 3, "disagree": 0}}, "DD-r²SCAN against HSE06": {"on_each_member's_sign": {"agree": 3, "disagree": 0}, "on_each_pair's_order": {"agree": 3, "disagree": 0}, "mean_difference": -0.933, "mean_absolute_difference_as_percent_of_the_mean_size": 10.9, "mean_absolute_difference_in_changes_between_members_as_percent_of_their_mean_size": 5.8}, "r²SCAN against HSE06": {"on_each_member's_sign": {"agree": 3, "disagree": 0}, "on_each_pair's_order": {"agree": 3, "disagree": 0}, "mean_difference": -1.73, "mean_absolute_difference_as_percent_of_the_mean_size": 20.3, "mean_absolute_difference_in_changes_between_members_as_percent_of_their_mean_size": 5.8}, "HSEsol against HSE06": {"on_each_member's_sign": {"agree": 2, "disagree": 0}, "on_each_pair's_order": {"agree": 1, "disagree": 0}, "mean_difference": -0.55, "mean_absolute_difference_as_percent_of_the_mean_size": 8.5, "mean_absolute_difference_in_changes_between_members_as_percent_of_their_mean_size": 3.6}}}]}